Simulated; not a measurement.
{"material": "I4₁/a SrMoO₄(001) on P4/nmm Bi₂OS₂(001)", "family": "junctions of semiconductors and insulators", "design": {"substrate": "Bi2OS2", "film": "SrMoO4", "fit": 1}, "method": "One abrupt interface between two stoichiometric slabs in vacuum, at 0 K, with the film strained to the substrate. Indices are on the axes of each space group's standard setting. Each crystal was relaxed beforehand in r²SCAN+rVV10 in VASP. The learned potential PET-MAD ranked its faces and endings, and with D3 chose the arrangement, and but for magnetic metals and some other magnets set the film's thinning and inner displacements and each slab's far face, which DFT holds as they are. r²SCAN+rVV10 in our DFT code (PAW, 480 eV, dipole correction) relaxed up to 6 Å on each side of the interface, and the same atoms of each slab alone, for up to three pairs of endings. The values are those of the pair with the highest work of separation less the cost of its two cuts, which is the potential's less what the bare slabs gain in DFT. Band edges are those of the unstrained bulk crystals in HSE06, plus any spin–orbit shift, lined up by the atoms' potentials in each slab's middle, and followed to the interface along any field there. The spin–orbit shifts of Bi₂OS₂ are HSE06's own, on that build. They're how far the whole zone's edges move, against the mean potential, when the coupling is turned on. The spin–orbit shifts of SrMoO₄ are from r²SCAN in VASP.", "check_against_measurements": {"summary": "The valence offsets were compared with published measurements on 103 pairs, whatever face was measured, and the conduction offsets on 40, many of them derived from measured gaps. They were 0.91 and 0.93 eV off (root mean square). Half of the valence offsets were within 0.38 eV, but 19 missed by over 1 eV, and the worst by 3.9 eV. Sorted afterwards, those with a face that is said to be made neutral by a partly filled plane, or with a warning of a field, did no better than predicting no change, and those with a gap of over 6 eV were about 1.2 eV off. The work and the dipole are unchecked. About a fifth of the library was added after this comparison: most of its magnets, ordered alloys and semimetals, every crystal of over 24 atoms, and those with Pr, Nd or a noble gas.", "properties": {"valence offset": {"bar": "missed, with a mean error in a change of 0.92 eV, against a bar of 0.35 and 1.76 for predicting no change", "least_change_taken_as_resolved": "0.95 eV"}, "conduction offset": {"bar": "missed, with a mean error in a change of 0.70 eV, against a bar of 0.35 and 1.42 for predicting no change", "least_change_taken_as_resolved": "0.95 eV"}}}, "known_limit": "Our DFT code often warns that a k-mesh, which is shifted off Γ, lacks the crystal's symmetry. For 107 bulk crystals with that warning, the HSE06 gaps were within 0.1 eV of VASP's. Its effect on the slabs is untested.", "warnings": ["Nothing tests how far the two crystals would react in time, or whether this interface could be grown. Other faces, endings or oxygen contents can give very different values."], "caution": "Some of these results are doubtful; see the notes after them.", "substrate": {"formula": "Bi2OS2", "space_group": "P4/nmm", "lattice_lengths_A": [3.951, 3.951, 13.92], "face": "(001)", "cells_in_the_ending": 1, "outer_planes_before_relaxing": "S, Bi at 0.4 Å, S at 2.9 Å", "on_the_relaxed_bare_face": "each element's outermost atom lies at a depth of 0.0 Å for S, 0.3 Å for Bi and 5.4 Å for O", "hse06_gap_eV": 0.66, "r2scan_rvv10_gap_without_spin_orbit_coupling_eV": 1.16, "spin_orbit_coupling_included": true, "bare_ionisation_energy_eV": 5.41, "bare_electron_affinity_eV": 4.75}, "film": {"formula": "SrMoO4", "space_group": "I4_1/a", "lattice_lengths_A": [5.392, 5.392, 11.893], "face": "(001)", "cells_in_the_ending": 1, "outer_planes_before_relaxing": "O₂, SrMo at 1.0 Å, O₂ at 2.0 Å, O₂ at 3.0 Å", "on_the_relaxed_bare_face": "each element's outermost atom lies at a depth of 0.0 Å for O, 1.0 Å for Mo and 1.0 Å for Sr", "note": "The lattice lengths are the unstrained crystal's, and the bare levels the strained film's.", "hse06_gap_eV": 5.18, "r2scan_rvv10_gap_without_spin_orbit_coupling_eV": 4.1, "spin_orbit_coupling_included": true, "bare_ionisation_energy_eV": 8.22, "bare_electron_affinity_eV": 3.03}, "fit": "1 cell of SrMoO₄(001) on 2 of Bi₂OS₂(001), with [010] along [110], in 31.2 Å² and 82 atoms; the film is strained by +3.6% and +3.6% in the plane and −3.1% along its normal", "values": {"valence_offset_eV": -2.83, "conduction_offset_eV": 1.69, "work_of_separation_J_per_m2": 0.56, "shortest_distance_across_A": 2.75, "interface_dipole_eV": -0.02, "alignment": "straddling (type I), with the lower conduction edge in Bi₂OS₂ and the higher valence edge in Bi₂OS₂"}, "standard_errors": {}, "definitions": {"valence_offset_eV": "The film's valence edge less the substrate's.", "conduction_offset_eV": "The film's conduction edge less the substrate's.", "work_of_separation_J_per_m2": "The energy to part the interface into two relaxed slabs, with the film still strained.", "shortest_distance_across_A": "The shortest distance between an atom of the substrate and one of the film.", "interface_dipole_eV": "How far joining raises the film's levels against the substrate's, from where a common vacuum level puts them."}, "search": ["the learned potential PET-MAD, with D3's dispersion, relaxed 32 placings, and has a work of separation of 0.57 J/m² for this one", "Bi₂OS₂ ends, before relaxing and in one cell of its face, in S, Bi at 0.4 Å, S at 2.9 Å", "SrMoO₄ ends, before relaxing and in one cell of its face, in O₂, SrMo at 1.0 Å, O₂ at 2.0 Å, O₂ at 3.0 Å"], "other_endings": [], "bonding": "shortest distance across 2.75 Å (O–Bi, the film's atom first); contacts within 1.17 times their covalent radii and 0.7 Å of both atoms' shortest: none", "structure": {"cell_A": [[3.951, 3.951, 0.0], [-3.951, 3.951, 0.0], [0.0, 0.0, 60.48]], "symbols": "S Bi S Bi O O Bi S Bi S S Bi S Bi O O Bi S Bi S S Bi S Bi O O Bi S Bi S S Bi S Bi O O Bi S Bi S O O Sr Mo O O O O Sr Mo O O O O Sr Mo O O O O Sr Mo O O O O Sr Mo O O O O Sr Mo O O O O Sr Mo O O", "substrate_atoms": 40, "positions_from_the_learned_potential_A": [[0.0, 1.98, 7.13], [-1.98, 3.95, 7.47], [-1.97, 3.95, 9.96], [0.0, 1.98, 11.29], [0.0, 0.0, 12.55], [1.98, 1.98, 12.55], [-1.98, 3.95, 13.8], [0.0, 1.98, 15.15], [0.0, 1.98, 17.66], [-1.98, 3.95, 18.02], [0.0, 1.98, 21.0], [-1.98, 3.95, 21.36], [-1.98, 3.95, 23.86], [0.0, 1.98, 25.21], [0.0, 0.0, 26.47], [1.98, 1.98, 26.47], [-1.98, 3.95, 27.72], [-0.01, 1.97, 29.06], [0.04, 1.98, 31.58], [-2.0, 3.74, 32.14], [0.0, 5.93, 7.13], [1.97, 3.95, 7.47], [1.98, 3.95, 9.96], [0.0, 5.93, 11.29], [0.0, 3.95, 12.55], [1.98, 5.93, 12.55], [1.98, 3.95, 13.8], [0.0, 5.93, 15.15], [0.0, 5.93, 17.66], [1.98, 3.95, 18.02], [0.0, 5.93, 21.0], [1.98, 3.95, 21.36], [1.98, 3.95, 23.86], [0.0, 5.93, 25.21], [0.0, 3.95, 26.47], [1.98, 5.93, 26.47], [1.98, 3.95, 27.72], [0.02, 5.93, 29.07], [0.01, 5.92, 31.6], [2.1, 4.13, 32.14], [1.8, 4.5, 53.35], [-1.7, 3.42, 53.35], [-1.92, 5.93, 52.37], [-1.92, 1.98, 52.37], [0.48, 6.24, 51.48], [-0.38, 1.68, 51.48], [1.53, 3.62, 50.51], [-1.42, 4.3, 50.51], [-3.9, 3.96, 49.56], [0.05, 3.96, 49.56], [0.41, 5.4, 48.58], [-0.3, 2.51, 48.58], [-2.27, 4.48, 47.64], [2.37, 3.44, 47.64], [-1.92, 1.98, 46.67], [-1.92, 5.93, 46.67], [0.57, 2.33, 45.7], [-0.47, 5.59, 45.7], [-2.44, 3.61, 44.76], [2.55, 4.3, 44.76], [0.05, 3.96, 43.79], [-3.9, 3.96, 43.78], [0.4, 1.46, 42.82], [-0.29, 6.45, 42.82], [1.68, 4.48, 41.88], [-1.58, 3.44, 41.88], [-1.92, 5.93, 40.9], [-1.92, 1.98, 40.91], [0.57, 6.28, 39.94], [-0.47, 1.64, 39.94], [1.5, 3.6, 38.97], [-1.39, 4.32, 38.97], [-3.9, 3.96, 38.04], [0.05, 3.96, 38.0], [0.39, 5.43, 37.04], [-0.28, 2.49, 37.04], [-2.22, 4.41, 36.12], [2.33, 3.51, 36.11], [-1.93, 1.99, 35.15], [-1.93, 5.93, 35.22], [0.57, 2.19, 34.25], [-0.47, 5.72, 34.25]], "relaxed_positions_A": [[0.0, 1.98, 7.13], [-1.98, 3.95, 7.47], [-1.97, 3.95, 9.96], [0.0, 1.98, 11.29], [0.0, 0.0, 12.55], [1.98, 1.98, 12.55], [-1.98, 3.95, 13.8], [0.0, 1.98, 15.15], [0.0, 1.98, 17.66], [-1.98, 3.95, 18.02], [0.0, 1.98, 21.0], [-1.98, 3.95, 21.36], [-1.98, 3.95, 23.86], [0.0, 1.98, 25.21], [0.0, 0.0, 26.47], [1.98, 1.98, 26.47], [-1.98, 3.95, 27.72], [0.0, 1.98, 29.08], [0.05, 1.98, 31.59], [-1.98, 3.77, 32.13], [0.0, 5.93, 7.13], [1.97, 3.95, 7.47], [1.98, 3.95, 9.96], [0.0, 5.93, 11.29], [0.0, 3.95, 12.55], [1.98, 5.93, 12.55], [1.98, 3.95, 13.8], [0.0, 5.93, 15.15], [0.0, 5.93, 17.66], [1.98, 3.95, 18.02], [0.0, 5.93, 21.0], [1.98, 3.95, 21.36], [1.98, 3.95, 23.86], [0.0, 5.93, 25.21], [0.0, 3.95, 26.47], [1.98, 5.93, 26.47], [1.98, 3.95, 27.72], [0.0, 5.93, 29.09], [0.0, 5.92, 31.6], [2.07, 4.1, 32.12], [1.8, 4.49, 53.36], [-1.7, 3.41, 53.37], [-1.93, 5.93, 52.38], [-1.93, 1.98, 52.39], [0.48, 6.24, 51.49], [-0.38, 1.67, 51.49], [1.52, 3.62, 50.52], [-1.43, 4.29, 50.52], [-3.91, 3.96, 49.58], [0.05, 3.95, 49.57], [0.4, 5.4, 48.6], [-0.3, 2.51, 48.6], [-2.27, 4.47, 47.65], [2.37, 3.43, 47.65], [-1.93, 1.98, 46.68], [-1.93, 5.93, 46.68], [0.57, 2.33, 45.71], [-0.47, 5.59, 45.71], [-2.45, 3.61, 44.77], [2.54, 4.3, 44.77], [0.05, 3.95, 43.8], [-3.9, 3.95, 43.8], [0.39, 1.46, 42.83], [-0.3, 6.45, 42.83], [1.68, 4.47, 41.89], [-1.58, 3.43, 41.89], [-1.93, 5.93, 40.92], [-1.93, 1.98, 40.92], [0.57, 6.28, 39.95], [-0.47, 1.64, 39.95], [1.48, 3.61, 39.0], [-1.39, 4.31, 39.0], [-3.91, 3.96, 38.04], [0.05, 3.96, 38.02], [0.39, 5.43, 37.07], [-0.29, 2.48, 37.07], [-2.21, 4.4, 36.17], [2.31, 3.51, 36.17], [-1.93, 1.98, 35.16], [-1.93, 5.93, 35.27], [0.57, 2.17, 34.29], [-0.48, 5.73, 34.3]], "largest_force_eV_per_A": 0.036}, "notes_on_the_results": {"warnings": ["In the slab of SrMoO₄, the elements' potentials have shifted from the bulk's by amounts that differ by 0.38 eV, and their mean places its edges.", "The comparison with measurements had no search of the whole zone, and took every spin–orbit shift from r²SCAN, so it doesn't test how the edges of Bi₂OS₂ are found here."]}, "run_times": ["structure search with the learned potential PET-MAD and D3 (82 atoms): 209 s on 16 vCPUs (AMD EPYC).", "r²SCAN+rVV10 potentials and edges of a bulk crystal in our DFT code, 2 runs (10 to 12 atoms): 5 to 10 s each on 16 vCPUs (AMD EPYC, Intel Xeon).", "HSE06 band edges of a bulk crystal in our DFT code, 2 runs (10 to 12 atoms): 9 to 11 s each on 16 vCPUs (AMD EPYC).", "r²SCAN+rVV10 relaxation of a slab in our DFT code, 3 runs (40 to 82 atoms): 28 to 226 s each on 16 vCPUs (AMD EPYC).", "r²SCAN+rVV10 single point of a slab in our DFT code, 3 runs (40 to 82 atoms): 25 to 85 s each on 16 vCPUs (AMD EPYC).", "HSE06 band edges of Bi₂OS₂, at listed points and over the zone, in our DFT code (10 atoms): 23 s on 16 vCPUs (Intel Xeon).", "HSE06 band edges of Bi₂OS₂ over the zone, without and with spin–orbit coupling, each started from r²SCAN, in our DFT code (10 atoms): 63 s on 16 vCPUs (Intel Xeon).", "HSE06 band edges of SrMoO₄, at listed points and over the zone, in our DFT code (12 atoms): 20 s on 16 vCPUs (Intel Xeon)."]}